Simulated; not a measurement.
{"formula": "La3NiIn11", "space_group": "P4/mmm", "property": "Bader charges", "method": {"name": "r²SCAN, with Bader's analysis of the density", "program": "our DFT code", "known_error": "In our tests on over 100 crystals, our DFT code's and VASP's mean charges of an element differed by 0.01 e in the median, and by about 0.3 e at most, in perchlorates, where our DFT code's match a calculation with all the electrons."}, "notes": ["Sites are numbered by element in the order of the structure's list, and are given only where an element's atoms differ by 0.05 e or more.", "A Bader charge is not an oxidation state: in a salt it's usually smaller, and in an alloy it also counts how the atoms share the space.", "Our own script averages the atoms' charges, and gives any maximum of the density on a bond between two like atoms of a non-metal or metalloid to those atoms.", "Electrons between the atoms, as in an electride, count as an atom's unless the density has a maximum there."], "values": {"mean_charges_e": {"La": 1.22, "Ni": -0.5, "In": -0.29}, "charges_of_unlike_sites_e": {"In1": -0.42, "In2": -0.41, "In3": -0.39, "In4": -0.08}, "mean_basin_volumes_Å3": {"La": 23.4, "Ni": 16.9, "In": 26.8}}, "structure": {"cell": {"a": 4.723, "c": 17.128}, "sites": [["La", "1a", 0, 0, 0], ["La", "2g", 0, 0, 0.2797], ["Ni", "1b", 0, 0, 0.5], ["In", "1c", 0.5, 0.5, 0], ["In", "2h", 0.5, 0.5, 0.281], ["In", "4i", 0, 0.5, 0.1391], ["In", "4i", 0, 0.5, 0.416]], "relaxed_in": "r²SCAN", "starting_structure": "a guess, made by putting other elements into a known structure and scaling its cell"}, "ground_state": {"method": "r²SCAN", "program": "our DFT code", "energy_above_hull_meV_per_atom": 7, "magnetic_order": "none"}, "run_times": {"this_property": ["Our DFT code, r²SCAN single point with Bader charges (15 atoms, 256 k-points): 32 s on 4 vCPUs (AMD EPYC)."]}}